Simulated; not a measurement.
{"formula": "Sr2GdO4", "space_group": "Pbam", "property": "band gap", "method": {"name": "HSE06, without phonons or spin–orbit coupling", "program": "dft", "known_error": "We have no test on such magnets, and in our tests on 44 magnetic insulators of 3d metals HSE06 missed the measured gap by 0.7 eV on average."}, "notes": ["The least direct gap is taken within one spin.", "HSE06's band edges were sought on its k-mesh, at points where the ground state's bands lie at or near their edges, and where its own levels pointed to a narrower gap. So a place that symmetry doesn't fix is usually taken from those bands, and is only rough.", "HSE06 with spin–orbit coupling isn't set up here for magnets.", "Coordinates of k are in the reciprocal axes of the conventional cell.", "The remaining notes are on the crystal's structure and ground state.", "Without a U, r²SCAN can turn an insulating oxide or halide with moments into a metal.", "r²SCAN can give a metal moments that are too large, or that the real one lacks, and can choose the wrong order."], "structure": {"cell": {"a": 6.186, "b": 10.09, "c": 3.607}, "sites": [["Sr", "4g", 0.0685, 0.3221, 0], ["Gd", "2b", 0, 0, 0.5], ["O", "4g", 0.2278, 0.0477, 0], ["O", "4h", 0.1432, 0.8018, 0.5]], "relaxed_in": "r²SCAN", "starting_structure": "a guess, made by putting other elements into another crystal's structure, and relaxing or resizing it with learned potentials"}, "values": {"band_gap_eV": 0.49, "gap_type": "indirect", "valence_top_at": "zone-boundary point k = (0.5, 0.5, 0)", "conduction_bottom_at": "near k = (0.27, 0.03, 0.5)", "least_direct_gap_eV": 0.71, "least_direct_gap_at": "near k = (0.22, 0, 0)", "band_gap_with_spin_orbit_eV": null}, "ground_state": {"method": "r²SCAN", "program": "dft", "energy_above_hull_meV_per_atom": 80, "band_gap_eV": 0.0, "magnetic_order": "ferromagnetic"}, "notes_on_the_results": {"notes": ["Both edges belong to the majority spin."]}, "run_times": {"this_property": ["HSE06 single point with band energies, 2 runs (14 atoms, 72 k-points, spin-polarised): 60 s (bands at 9 k-points) and 73 s (bands at 5 k-points) on 16 vCPUs (AMD EPYC).", "PBEsol+U single point, 2 runs (14 atoms, 18 k-points, spin-polarised): 5 to 6 s each on 4 vCPUs (AMD EPYC).", "PBEsol+U search for the lowest filling of the orbitals (14 atoms, 18 k-points, spin-polarised, light settings): 7 s on 4 vCPUs (AMD EPYC).", "HSE06 single point with band energies (14 atoms, 72 k-points, bands at 9 k-points, spin-polarised): 5.9 min on 16 vCPUs (AMD EPYC).", "Together these used 2.2 vCPU-hours."]}}